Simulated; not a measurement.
{"formula": "GaCrTe3", "space_group": "Pnma", "property": "a calculation that gave no result", "of": {"calculation": "magnetocrystalline anisotropy", "settings": {"functional": "r2SCAN", "self-consistent": false}}, "method": {"name": "magnetocrystalline anisotropy, for the crystal as relaxed in r²SCAN+rVV10", "program": "dft"}, "notes": ["The remaining notes are on the crystal's structure and ground state.", "The ground state's band edges weren't searched for again with spin–orbit coupling, so its gap with that may be too wide. The ground state's two gaps alone don't show whether spin–orbit coupling has inverted the bands.", "Without a U, the gap in r²SCAN+rVV10 of a compound with moments on an open d shell can be several times too narrow.", "With spin–orbit coupling a gap in r²SCAN+rVV10 is usually too narrow, unless the bands are inverted, so it needn't be nearer the real one than the gap without.", "r²SCAN+rVV10 can choose the wrong magnetic order, or give one to a crystal that really has none."], "caution": "The crystal's structure or ground state is in some doubt; see the notes after the results.", "structure": {"cell": {"a": 10.938, "b": 4.053, "c": 13.34}, "sites": [["Ga", "4c", 0.2285, 0.25, 0.2052], ["Cr", "4c", 0.404, 0.25, 0.8883], ["Te", "4c", 0.2692, 0.25, 0.3961], ["Te", "4c", 0.4187, 0.25, 0.6764], ["Te", "4c", 0.4268, 0.25, 0.0942]], "relaxed_in": "r²SCAN+rVV10", "starting_structure": "a guess, made by putting other elements into another crystal's structure, and relaxing or resizing it with learned potentials"}, "ground_state": {"method": "r²SCAN+rVV10", "program": "dft", "energy_above_hull_meV_per_atom": 0, "magnetic_order": "ferromagnetic", "kind_of_order_is_decided_in_this_method": false}, "notes_on_the_results": {"notes": ["The anisotropy is not settled, since the spins' response to spin–orbit coupling comes out unstable. An unstable response may be the method's fault, or the calculated collinear order may be no minimum.", "The remaining notes are on the crystal's structure and ground state.", "The magnetic order is undecided, since the lowest states are too close to rank with confidence.", "The gap depends on the order: in r²SCAN+rVV10 and on the same k-points, another state, with opposed spins and no net moment, has a gap that is 0.12 eV wider."]}, "run_times": {"this_calculation": ["r²SCAN single point with force-theorem magnetic anisotropy, stopped by an error, 3 runs (20 atoms, 32 k-points, spin-polarised): 1.9 to 3.5 min each on 16 vCPUs (AMD EPYC), summing to 7.8 min."]}}